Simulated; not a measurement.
{"formula": "Ta2Se9", "space_group": "C2/c", "property": "orbital make-up of the electronic states", "method": {"name": "r²SCAN+rVV10, with Löwdin's projections of the states", "program": "our DFT code", "known_error": "In our tests on 61 crystals, our DFT code and VASP agreed within 0.05 eV on a centre and 1 point on a share nine times in ten, but another choice of orbitals often changes a share by 10 to 60% of itself, and typically moves a centre by 0.1 eV, or by 0.3 for an early metal's d and 0.7 for a metal's p."}, "notes": ["Our DFT code projects the states on free atoms' orbitals, made orthogonal by Löwdin's method, and our own script averages over energy, so counts and shares are approximate.", "A shell's centre is the mean energy of the middle 80% of its filled states, over all its element's atoms, and its marks are the means around their 10% and 90% points. Its count includes its share of the bonds, so a formally empty shell has one too.", "Energies are from the valence-band top, and states are counted down to −17 eV. A shell may have gaps between its marks, so its centre is a mean and needn't be a level. Weight in a distant band can pull a mark far out, and the centre too.", "The shares of the highest filled and the lowest empty state are means over any states that are degenerate with them. Those within 0.3 eV can differ, since a flatter band nearby can outweigh that state.", "The rest of the states lies in shells that aren't named, such as most elements' outer s, or in no orbital, as between the atoms. Most metals' empty p shells aren't projected on, so their neighbours' counts and shares take in part of that weight.", "These states are calculated without spin–orbit coupling, which would split Se 4p and Ta 5d."], "caution": "The crystal's structure or ground state is in some doubt; see the notes after the results.", "values": {"filled_shells": {"Ta 5d": {"electrons_per_atom": 4.0, "centre_eV": null, "lower_mark_eV": null, "upper_mark_eV": -0.2}, "Se 4p": {"electrons_per_atom": 4.2, "centre_eV": -3.64, "lower_mark_eV": -6.5, "upper_mark_eV": -1.5}}, "shares_within_0.3_eV_of_the_valence_band_top_percent": {"Ta 5d": 70, "Se 4p": 26, "the rest": 4}, "shares_within_0.3_eV_of_the_conduction_band_bottom_percent": {"Se 4p": 82, "Ta 5d": 10, "the rest": 8}, "shares_of_the_highest_filled_state_percent": {"Ta 5d": 71, "Se 4p": 27, "the rest": 3}, "shares_of_the_lowest_empty_state_percent": {"Se 4p": 82, "Ta 5d": 9, "the rest": 9}}, "structure": {"cell": {"a": 10.887, "b": 12.798, "c": 8.178, "beta": 95.09}, "sites": [["Ta", "8f", 0.1313, 0.2315, 0.4137], ["Se", "4e", 0, 0.0814, 0.25], ["Se", "8f", 0.0588, 0.1475, 0.9583], ["Se", "8f", 0.1038, 0.3065, 0.1031], ["Se", "8f", 0.1615, 0.3484, 0.6793], ["Se", "8f", 0.2344, 0.4186, 0.4433]], "relaxed_in": "r²SCAN+rVV10", "starting_structure": "a guess, made by putting other elements into another crystal's structure, and relaxing or resizing it with learned potentials"}, "ground_state": {"method": "r²SCAN+rVV10", "program": "our DFT code", "energy_above_hull_meV_per_atom": 31, "magnetic_order": "none"}, "notes_on_the_results": {"notes": ["Part of Ta 5d lies far down, among the s bands, which pull its lower mark down to −9.6 eV, and can pull its centre too, which comes out at −3.02 eV, so neither is given as a value.", "The remaining notes are on the crystal's structure and ground state.", "At its size, the gap in r²SCAN+rVV10 is typically 20 to 40% too narrow, by our tests, and can be under half the real one."]}, "run_times": {"this_property": ["Our DFT code, r²SCAN+rVV10 single point with density of states (22 atoms, 4×4×4 k-mesh, 7×7×7 k-mesh for the density of states): 98 s on 16 vCPUs (AMD EPYC)."]}}